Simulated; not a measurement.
{"material": "R-3m TlBiS₂(0001) on Fm-3m Rb₂PtCl₆(111)", "family": "junctions of semiconductors and insulators", "design": {"substrate": "Rb2PtCl6", "film": "TlBiS2", "fit": 1}, "method": "One abrupt interface between two stoichiometric slabs in vacuum, at 0 K, with the film strained to the substrate. Indices are on the axes of each space group's standard setting. Each crystal was relaxed beforehand in r²SCAN+rVV10 in VASP. The learned potential PET-MAD ranked its faces and endings, and with D3 chose the arrangement, and but for magnetic metals and some other magnets set the film's thinning and inner displacements and each slab's far face, which DFT holds as they are. r²SCAN+rVV10 in our DFT code (PAW, 480 eV, dipole correction) relaxed up to 6 Å on each side of the interface, and the same atoms of each slab alone, for up to three pairs of endings. The values are those of the pair with the highest work of separation less the cost of its two cuts, which is the potential's less what the bare slabs gain in DFT. Band edges are those of the unstrained bulk crystals in HSE06, plus any spin–orbit shift, lined up by the atoms' potentials in each slab's middle, and followed to the interface along any field there. The spin–orbit shifts of TlBiS₂ are HSE06's own, on that build. They're how far the whole zone's edges move, against the mean potential, when the coupling is turned on. The spin–orbit shifts of Rb₂PtCl₆ are from r²SCAN in VASP.", "check_against_measurements": {"summary": "The valence offsets were compared with published measurements on 103 pairs, whatever face was measured, and the conduction offsets on 40, many of them derived from measured gaps. They were 0.91 and 0.93 eV off (root mean square). Half of the valence offsets were within 0.38 eV, but 19 missed by over 1 eV, and the worst by 3.9 eV. Sorted afterwards, those with a face that is said to be made neutral by a partly filled plane, or with a warning of a field, did no better than predicting no change, and those with a gap of over 6 eV were about 1.2 eV off. The work and the dipole are unchecked. About a fifth of the library was added after this comparison: most of its magnets, ordered alloys and semimetals, every crystal of over 24 atoms, and those with Pr, Nd or a noble gas.", "properties": {"valence offset": {"bar": "missed, with a mean error in a change of 0.92 eV, against a bar of 0.35 and 1.76 for predicting no change", "least_change_taken_as_resolved": "0.95 eV"}, "conduction offset": {"bar": "missed, with a mean error in a change of 0.70 eV, against a bar of 0.35 and 1.42 for predicting no change", "least_change_taken_as_resolved": "0.95 eV"}}}, "known_limit": "Our DFT code often warns that a k-mesh, which is shifted off Γ, lacks the crystal's symmetry. For 107 bulk crystals with that warning, the HSE06 gaps were within 0.1 eV of VASP's. Its effect on the slabs is untested.", "warnings": ["Nothing tests how far the two crystals would react in time, or whether this interface could be grown. Other faces, endings or oxygen contents can give very different values."], "caution": "Some of these results are doubtful; see the notes after them.", "substrate": {"formula": "Rb2PtCl6", "space_group": "Fm-3m", "lattice_lengths_A": [9.836, 9.836, 9.836], "face": "(111)", "cells_in_the_ending": 1, "outer_planes_before_relaxing": "RbCl₃, Pt at 1.4 Å, RbCl₃ at 2.8 Å", "on_the_relaxed_bare_face": "each element's outermost atom lies at a depth of 0.0 Å for Cl, 0.1 Å for Rb and 1.3 Å for Pt", "hse06_gap_eV": 3.01, "r2scan_rvv10_gap_without_spin_orbit_coupling_eV": 2.03, "spin_orbit_coupling_included": true, "bare_ionisation_energy_eV": 7.38, "bare_electron_affinity_eV": 4.36}, "film": {"formula": "TlBiS2", "space_group": "R-3m", "lattice_lengths_A": [4.101, 4.101, 22.053], "face": "(0001)", "cells_in_the_ending": 2, "outer_planes_before_relaxing": "Tl, S₂ at 2.1 Å", "on_the_relaxed_bare_face": "each element's outermost atom lies at a depth of 0.0 Å for Tl, 1.8 Å for S and 3.4 Å for Bi", "note": "The lattice lengths are the unstrained crystal's, and the bare levels the strained film's.", "hse06_gap_eV": 0.23, "r2scan_rvv10_gap_without_spin_orbit_coupling_eV": 0.58, "spin_orbit_coupling_included": true, "bare_ionisation_energy_eV": 4.26, "bare_electron_affinity_eV": 4.03}, "fit": "6 cells of TlBiS₂(0001) on 2 of Rb₂PtCl₆(111), with [1-100] along [10-1], in 83.8 Å² and 144 atoms; the film is strained by −2.1% and −2.1% in the plane and +2.2% along its normal", "values": {"valence_offset_eV": 2.66, "conduction_offset_eV": -0.13, "work_of_separation_J_per_m2": 0.18, "shortest_distance_across_A": 3.48, "interface_dipole_eV": -0.46, "alignment": "between types I and II, as the two conduction edges are nearly level"}, "standard_errors": {"valence_offset_eV": 0.2, "conduction_offset_eV": 0.2, "interface_dipole_eV": 0.2}, "definitions": {"valence_offset_eV": "The film's valence edge less the substrate's.", "conduction_offset_eV": "The film's conduction edge less the substrate's.", "work_of_separation_J_per_m2": "The energy to part the interface into two relaxed slabs, with the film still strained.", "shortest_distance_across_A": "The shortest distance between an atom of the substrate and one of the film.", "interface_dipole_eV": "How far joining raises the film's levels against the substrate's, from where a common vacuum level puts them.", "standard_errors": "Rough allowances for tied endings, a field in a slab, charge in r²SCAN's bands or a semimetal's gap on the k-mesh. They aren't statistical, and leave out the method's own error."}, "search": ["the learned potential PET-MAD, with D3's dispersion, relaxed 32 placings, and has a work of separation of 0.28 J/m² for this one", "Rb₂PtCl₆ ends, before relaxing and in one cell of its face, in RbCl₃, Pt at 1.4 Å, RbCl₃ at 2.8 Å", "TlBiS₂(0001) is made neutral by a partly filled outer plane, and ends, before relaxing and in 2 cells of its face, in Tl, S₂ at 2.1 Å"], "other_endings": [], "bonding": "shortest distance across 3.48 Å (Tl–Cl, the film's atom first); contacts within 1.17 times their covalent radii and 0.7 Å of both atoms' shortest: Tl–Rb 1.2 per nm² at 3.52 Å", "structure": {"cell_A": [[6.955, 0.0, 0.0], [0.0, 12.046, 0.0], [0.0, 0.0, 60.48]], "symbols": "Rb Cl Cl Cl Pt Cl Cl Cl Rb Rb Cl Cl Cl Pt Cl Cl Cl Rb Rb Cl Cl Cl Pt Cl Cl Cl Rb Rb Cl Cl Cl Pt Cl Cl Cl Rb Rb Cl Cl Cl Pt Cl Cl Cl Rb Rb Cl Cl Cl Pt Cl Cl Cl Rb Rb Cl Cl Cl Pt Cl Cl Cl Rb Rb Cl Cl Cl Pt Cl Cl Cl Rb Tl S S Bi Bi S S Tl Tl S S Bi Bi S S Tl Tl S S Bi Bi S S Tl Tl S S Bi Bi S S Tl Tl S S Bi Bi S S Tl Tl S S Bi Bi S S Tl Tl S S Bi Bi S S Tl Tl S S Bi Bi S S Tl Tl S S Bi Bi S S Tl", "substrate_atoms": 72, "positions_from_the_learned_potential_A": [[0.01, 4.01, 7.92], [5.3, 0.96, 7.82], [3.48, 4.11, 7.82], [1.66, 0.96, 7.82], [0.0, 0.0, 9.16], [5.12, 5.08, 10.53], [0.0, 1.9, 10.53], [1.84, 5.07, 10.53], [3.48, 2.01, 10.63], [0.0, 0.0, 13.47], [1.83, 2.96, 13.54], [3.48, 0.1, 13.54], [5.13, 2.96, 13.54], [3.48, 2.01, 14.89], [5.13, 1.06, 16.24], [3.48, 3.91, 16.24], [1.83, 1.06, 16.24], [0.0, 4.02, 16.31], [3.48, 2.01, 19.15], [5.31, 4.97, 19.22], [0.0, 2.11, 19.22], [1.65, 4.97, 19.22], [6.95, 4.02, 20.57], [1.65, 3.06, 21.92], [0.0, 5.92, 21.92], [5.31, 3.06, 21.92], [0.0, 0.0, 21.99], [0.0, 4.0, 24.75], [5.34, 0.92, 24.94], [3.47, 4.18, 24.95], [1.62, 0.91, 24.94], [6.95, 12.04, 26.35], [5.15, 5.05, 27.71], [6.95, 1.93, 27.69], [1.8, 5.05, 27.71], [3.47, 1.99, 27.3], [3.48, 10.04, 7.92], [1.82, 6.98, 7.82], [0.0, 10.14, 7.82], [5.14, 6.98, 7.82], [3.48, 6.02, 9.16], [1.64, 11.1, 10.53], [3.48, 7.92, 10.53], [5.32, 11.1, 10.53], [0.0, 8.03, 10.63], [3.48, 6.02, 13.47], [5.31, 8.98, 13.54], [6.95, 6.13, 13.54], [1.65, 8.98, 13.54], [6.95, 8.03, 14.89], [1.65, 7.08, 16.24], [0.0, 9.94, 16.24], [5.31, 7.08, 16.24], [3.48, 10.04, 16.31], [6.95, 8.03, 19.15], [1.83, 10.99, 19.22], [3.48, 8.13, 19.22], [5.13, 10.99, 19.22], [3.48, 10.04, 20.57], [5.13, 9.09, 21.92], [3.48, 11.94, 21.92], [1.83, 9.09, 21.92], [3.48, 6.02, 21.99], [3.48, 10.05, 24.74], [1.85, 6.99, 25.0], [6.95, 10.14, 24.99], [5.11, 6.98, 25.0], [3.48, 6.03, 26.37], [1.66, 11.1, 27.72], [3.48, 7.95, 27.75], [5.28, 11.1, 27.72], [6.95, 8.06, 27.47], [3.59, 10.04, 52.66], [5.8, 10.04, 50.76], [2.41, 12.05, 50.8], [1.21, 10.04, 49.17], [4.7, 0.0, 49.18], [3.47, 10.04, 47.55], [0.1, 0.0, 47.58], [2.37, 0.0, 45.42], [5.84, 10.04, 45.42], [4.69, 0.01, 43.27], [1.21, 10.04, 43.27], [0.05, 0.01, 41.66], [3.53, 10.04, 41.66], [2.37, 0.01, 40.05], [5.84, 10.04, 40.05], [1.21, 10.04, 37.9], [4.68, 0.0, 37.9], [3.56, 10.04, 35.85], [0.02, 12.04, 35.85], [5.85, 10.03, 34.19], [2.34, 12.04, 34.22], [1.23, 10.06, 32.64], [4.64, 0.03, 32.62], [3.49, 10.12, 30.53], [3.59, 2.01, 52.66], [5.8, 2.01, 50.76], [2.41, 4.02, 50.8], [1.21, 2.01, 49.17], [4.7, 4.02, 49.18], [3.47, 2.01, 47.55], [0.1, 4.02, 47.58], [2.37, 4.02, 45.42], [5.84, 2.01, 45.42], [4.69, 4.02, 43.27], [1.21, 2.01, 43.27], [0.05, 4.02, 41.66], [3.53, 2.01, 41.66], [2.37, 4.02, 40.05], [5.84, 2.01, 40.05], [1.21, 2.01, 37.9], [4.68, 4.02, 37.9], [3.57, 2.01, 35.87], [0.01, 4.04, 35.84], [5.84, 2.02, 34.24], [2.34, 4.04, 34.22], [1.24, 2.02, 32.67], [4.66, 3.99, 32.64], [3.48, 2.02, 30.84], [3.59, 6.03, 52.66], [5.8, 6.03, 50.76], [2.41, 8.03, 50.8], [1.21, 6.03, 49.17], [4.7, 8.04, 49.18], [3.47, 6.03, 47.55], [0.1, 8.03, 47.58], [2.37, 8.03, 45.42], [5.84, 6.03, 45.42], [4.69, 8.04, 43.27], [1.21, 6.03, 43.27], [0.05, 8.04, 41.66], [3.53, 6.03, 41.66], [2.37, 8.04, 40.05], [5.84, 6.03, 40.05], [1.21, 6.03, 37.9], [4.68, 8.03, 37.9], [3.55, 6.04, 35.86], [0.0, 8.04, 35.81], [5.85, 6.05, 34.19], [2.36, 8.04, 34.17], [1.22, 6.03, 32.65], [4.66, 8.05, 32.6], [3.48, 5.96, 30.49]], "relaxed_positions_A": [[0.01, 4.01, 7.92], [5.3, 0.96, 7.82], [3.48, 4.11, 7.82], [1.66, 0.96, 7.82], [0.0, 0.0, 9.16], [5.12, 5.08, 10.53], [0.0, 1.9, 10.53], [1.84, 5.07, 10.53], [3.48, 2.01, 10.63], [0.0, 0.0, 13.47], [1.83, 2.96, 13.54], [3.48, 0.1, 13.54], [5.13, 2.96, 13.54], [3.48, 2.01, 14.89], [5.13, 1.06, 16.24], [3.48, 3.91, 16.24], [1.83, 1.06, 16.24], [0.0, 4.02, 16.31], [3.48, 2.01, 19.15], [5.31, 4.97, 19.22], [0.0, 2.11, 19.22], [1.65, 4.97, 19.22], [6.95, 4.02, 20.57], [1.65, 3.06, 21.92], [0.0, 5.92, 21.92], [5.31, 3.06, 21.92], [0.0, 0.0, 21.99], [-0.0, 4.03, 24.84], [5.33, 0.9, 24.9], [3.48, 4.19, 24.91], [1.62, 0.9, 24.89], [6.95, 12.04, 26.32], [5.14, 5.05, 27.66], [6.95, 1.94, 27.6], [1.82, 5.05, 27.67], [3.48, 2.0, 27.3], [3.48, 10.04, 7.92], [1.82, 6.98, 7.82], [0.0, 10.14, 7.82], [5.14, 6.98, 7.82], [3.48, 6.02, 9.16], [1.64, 11.1, 10.53], [3.48, 7.92, 10.53], [5.32, 11.1, 10.53], [0.0, 8.03, 10.63], [3.48, 6.02, 13.47], [5.31, 8.98, 13.54], [6.95, 6.13, 13.54], [1.65, 8.98, 13.54], [6.95, 8.03, 14.89], [1.65, 7.08, 16.24], [0.0, 9.94, 16.24], [5.31, 7.08, 16.24], [3.48, 10.04, 16.31], [6.95, 8.03, 19.15], [1.83, 10.99, 19.22], [3.48, 8.13, 19.22], [5.13, 10.99, 19.22], [3.48, 10.04, 20.57], [5.13, 9.09, 21.92], [3.48, 11.94, 21.92], [1.83, 9.09, 21.92], [3.48, 6.02, 21.99], [3.48, 10.04, 24.87], [1.83, 7.02, 25.02], [6.95, 10.09, 25.02], [5.13, 7.02, 25.02], [3.48, 6.04, 26.35], [1.66, 11.13, 27.7], [3.48, 7.94, 27.75], [5.3, 11.13, 27.7], [6.97, 8.06, 27.75], [3.58, 10.04, 52.63], [5.8, 10.04, 50.73], [2.4, 12.05, 50.77], [1.2, 10.04, 49.14], [4.69, 0.0, 49.15], [3.46, 10.04, 47.52], [0.09, 0.0, 47.55], [2.36, 0.0, 45.39], [5.84, 10.04, 45.39], [4.68, 0.0, 43.24], [1.2, 10.04, 43.24], [0.04, 0.0, 41.63], [3.52, 10.04, 41.63], [2.36, 0.01, 40.02], [5.84, 10.04, 40.02], [1.2, 10.04, 37.87], [4.68, 0.0, 37.87], [3.56, 10.03, 35.73], [0.03, 12.03, 35.73], [5.84, 10.03, 34.12], [2.34, 12.04, 34.1], [1.23, 10.04, 32.49], [4.66, 0.01, 32.5], [3.49, 10.09, 30.63], [3.58, 2.01, 52.63], [5.8, 2.01, 50.73], [2.4, 4.01, 50.77], [1.2, 2.01, 49.14], [4.69, 4.02, 49.15], [3.46, 2.01, 47.52], [0.09, 4.02, 47.55], [2.36, 4.02, 45.39], [5.84, 2.01, 45.39], [4.68, 4.02, 43.24], [1.2, 2.01, 43.24], [0.04, 4.02, 41.63], [3.52, 2.01, 41.63], [2.36, 4.02, 40.02], [5.84, 2.01, 40.02], [1.2, 2.01, 37.87], [4.68, 4.02, 37.87], [3.53, 2.01, 35.76], [0.01, 4.03, 35.72], [5.83, 2.01, 34.17], [2.34, 4.04, 34.12], [1.21, 2.02, 32.57], [4.68, 3.99, 32.53], [3.47, 2.02, 30.82], [3.58, 6.02, 52.63], [5.8, 6.03, 50.73], [2.4, 8.03, 50.77], [1.2, 6.03, 49.14], [4.69, 8.03, 49.15], [3.46, 6.03, 47.52], [0.09, 8.03, 47.55], [2.36, 8.03, 45.39], [5.84, 6.03, 45.39], [4.68, 8.04, 43.24], [1.2, 6.03, 43.24], [0.04, 8.04, 41.63], [3.52, 6.03, 41.63], [2.36, 8.04, 40.02], [5.84, 6.03, 40.02], [1.2, 6.03, 37.87], [4.68, 8.03, 37.87], [3.54, 6.04, 35.75], [0.03, 8.04, 35.69], [5.85, 6.04, 34.12], [2.35, 8.03, 34.05], [1.2, 6.02, 32.52], [4.68, 8.05, 32.45], [3.49, 5.96, 30.62]], "largest_force_eV_per_A": 0.041}, "notes_on_the_results": {"warnings": ["TlBiS₂'s bare levels, and so the dipole, are those of its partly filled plane, and may be far from a real surface's. So may the line-up, where the crystals hardly bond.", "Spin–orbit coupling may close or invert TlBiS₂'s gap, so its edges may be out by a few tenths of an eV.", "In r²SCAN's narrower gaps the two crystals' bands overlap, so charge that passes between them may make the offsets too small.", "The comparison with measurements had no search of the whole zone, and took every spin–orbit shift from r²SCAN, so it doesn't test how the edges of TlBiS₂ are found here."]}, "run_times": ["structure search with the learned potential PET-MAD and D3 (144 atoms): 376 s on 16 vCPUs (AMD EPYC).", "r²SCAN+rVV10 potentials and edges of a bulk crystal in our DFT code, 2 runs (4 to 9 atoms): 7 to 17 s each on 16 vCPUs (Intel Xeon).", "HSE06 band edges of a bulk crystal in our DFT code, 2 runs (4 to 9 atoms): 9 s each on 16 vCPUs (AMD EPYC, Intel Xeon).", "r²SCAN+rVV10 relaxation of a slab in our DFT code, 3 runs (72 to 144 atoms): 41 to 463 s each on 16 vCPUs (AMD EPYC, Intel Xeon).", "r²SCAN+rVV10 single point of a slab in our DFT code, 3 runs (72 to 144 atoms): 46 to 294 s each on 16 vCPUs (AMD EPYC).", "HSE06 band edges of Rb₂PtCl₆, at listed points and over the zone, in our DFT code (9 atoms): 16 s on 16 vCPUs (AMD EPYC).", "HSE06 band edges of TlBiS₂, at listed points and over the zone, in our DFT code (4 atoms): 13 s on 16 vCPUs (AMD EPYC).", "HSE06 band edges of TlBiS₂ over the zone, without and with spin–orbit coupling, each started from r²SCAN, in our DFT code (4 atoms): 46 s on 16 vCPUs (Intel Xeon)."]}